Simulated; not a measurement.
{"formula": "Ba2YSbO6", "space_group": "Fm-3m", "property": "effective masses", "method": {"name": "r²SCAN without spin–orbit coupling or phonons, as the bare bands' conductivity masses, averaged over each edge's carriers at 300 K", "program": "The DFT code and BoltzTraP2 26.3.1", "known_error": "In our tests against HSE06 with spin–orbit coupling, r²SCAN's mean masses were 8% off for the electrons of 12 semiconductors and 13% off for the holes of nine, which were mostly too light."}, "notes": ["The distance to the next band is the least at one k-point, among the states within 0.1 eV of the edge.", "The remaining notes are on the crystal's structure and ground state.", "The gap in r²SCAN is typically 20 to 30% too narrow, by our tests."], "structure": {"cell": {"a": 8.434}, "sites": [["Ba", "8c", 0.25, 0.25, 0.25], ["Y", "4a", 0, 0, 0], ["Sb", "4b", 0.5, 0.5, 0.5], ["O", "24e", 0.2639, 0, 0]], "relaxed_in": "r²SCAN", "starting_structure": "a guess, made by putting other elements into a known structure and scaling its cell"}, "values": {"electron_mass_mₑ": 0.44, "electron_density_of_states_mass_mₑ": 0.43, "effective_density_of_conduction_states_at_300_K_per_cm3": 7.2e+18, "conduction_bottom_at": "Γ", "distance_to_the_next_conduction_band_eV": 0.48, "hole_mass_mₑ": 2.2, "hole_density_of_states_mass_mₑ": 7.2, "effective_density_of_valence_states_at_300_K_per_cm3": 4.8e+20, "valence_top_at": "Γ", "distance_to_the_next_valence_band_eV": 0.0}, "ground_state": {"method": "r²SCAN", "program": "dft", "energy_above_hull_meV_per_atom": 0, "magnetic_order": "none"}, "notes_on_the_results": {"notes": ["Three bands meet at the valence top, to within 5 meV.", "The remaining notes are on the crystal's structure and ground state.", "The crystal's relaxation began in space group R-3 with 10 atoms in the primitive cell, and ended within 0.03 Å of the higher symmetry of space group Fm-3m."]}, "run_times": {"this_property": ["r²SCAN single point with band energies, 2 runs (10 atoms, 4×4×4 k-mesh): 9 s (bands at 28 k-points) and 10 s (bands at 60 k-points) on 4 vCPUs (Intel Xeon).", "r²SCAN single point with band energies, 4 runs (10 atoms, 4×4×4 k-mesh): from 6 s (bands at 261 k-points) to 9 s (bands at 287 k-points) on 16 vCPUs (AMD EPYC), summing to 30 s.", "BoltzTraP2, band interpolation and Boltzmann transport (10 atoms, 4 bands, 608 irreducible k-points): 28 s on 4 vCPUs (Intel Xeon).", "Together these used 11 vCPU-minutes."]}}